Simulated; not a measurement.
{"property": "segregation of a dopant, solute or vacancy to a planar fault", "host": "GaN", "host_structure": "wurtzite", "fault": "I1 stacking fault on (0 0 0 1)", "guest": "Sb on a site of N, neutral", "series": ["Guests on sites of N at the I1 stacking fault on (0 0 0 1) in wurtzite GaN"], "definition": "A segregation energy is that of the cell with the guest at a site, less that with it at the reference, 11.3 Å from the fault's middle. A negative one means that the fault binds the guest. The record is for this charge alone, which needn't be the stable one.", "method": "r²SCAN, with plane waves and PAW, in a fixed periodic cell of 216 sites, in which the faults lie 23 Å apart and the guest 11.0 Å from its images. The learned potential PET-MAD, which knows no charge, relaxed 24 starts, with the guest or its neighbours pushed off each site. r²SCAN relaxed every atom, from each ideal site, shaken and without symmetry. The plane waves faded out smoothly about a cutoff of 510 eV, with Gaussian smearing of 0.01 eV, and energies are taken to zero width. The k-mesh was 2×2×1, shifted off Γ. The DFT code's search for lower electronic states ran on each final structure, and included magnetic ones. HSE06 and PBEsol repeated the main sites as single points on r²SCAN's structures, at 480 and 480 eV. The structures were scaled by 1.000 for PBEsol, which brings the pure host to that functional's own volume. There is no spin–orbit coupling, and no vibration or temperature. Neighbours are listed out to 2.37 Å, or to 1.22 times the nearest one's distance if that is more.", "known_errors": "No segregation energy has been checked against a measurement. Wider or longer cells moved ten guests' energies by 0.003 eV (3%) on average, and at most by 0.019. A search with about three times the starts, and harder shakes, changed one of 32 cases drawn at random by over 0.01 eV: an interstitial H, by 0.08. None of those guests had a lone pair.", "segregation_energy_on_the_site_nearest_the_fault's_middle_eV": {"r2SCAN": -0.067, "HSE06": -0.086, "PBEsol": -0.051}, "agreement": "The methods agree on the sign. They span 0.035, or 51% of their mean size.", "lowest_site_near_the_fault": {"height_ang": -1.62, "segregation_energy_eV": {"r2SCAN": -0.082, "HSE06": -0.092, "PBEsol": -0.067}}, "sites": [{"height_ang": 0.98, "segregation_energy_eV": {"r2SCAN": -0.067, "HSE06": -0.086, "PBEsol": -0.051}, "r2SCAN": {"without_the_guest": {"stacking": "cubic", "neighbours_ang": "3 Ga at 1.947, 1 Ga at 1.955", "bader_charge_e": -1.66}, "neighbours_ang": "3 Ga at 2.369, 1 Ga at 2.378", "move_off_the_site_ang": 0.07, "bader_charge_e": -0.69, "gap_on_a_mesh_that_misses_the_band_edges_eV": 2.33}}, {"height_ang": -1.62, "segregation_energy_eV": {"r2SCAN": -0.082, "HSE06": -0.092, "PBEsol": -0.067}, "r2SCAN": {"without_the_guest": {"stacking": "hexagonal", "neighbours_ang": "3 Ga at 1.946, 1 Ga at 1.953", "bader_charge_e": -1.66}, "neighbours_ang": "3 Ga at 2.365, 1 Ga at 2.386", "move_off_the_site_ang": 0.03, "bader_charge_e": -0.68, "gap_on_a_mesh_that_misses_the_band_edges_eV": 2.3}}, {"height_ang": 3.57, "segregation_energy_eV": {"r2SCAN": 0.021}, "r2SCAN": {"without_the_guest": {"stacking": "hexagonal", "neighbours_ang": "3 Ga at 1.946, 1 Ga at 1.953", "bader_charge_e": -1.67}, "neighbours_ang": "4 Ga at 2.370", "move_off_the_site_ang": 0.04, "bader_charge_e": -0.7, "gap_on_a_mesh_that_misses_the_band_edges_eV": 2.35}}, {"height_ang": -4.21, "segregation_energy_eV": {"r2SCAN": 0.003}, "r2SCAN": {"without_the_guest": {"stacking": "hexagonal", "neighbours_ang": "3 Ga at 1.946, 1 Ga at 1.953", "bader_charge_e": -1.67}, "neighbours_ang": "3 Ga at 2.369, 1 Ga at 2.381", "move_off_the_site_ang": 0.06, "bader_charge_e": -0.71, "gap_on_a_mesh_that_misses_the_band_edges_eV": 2.27}}, {"height_ang": -9.39, "segregation_energy_eV": {"r2SCAN": 0.0}, "r2SCAN": {"without_the_guest": {"stacking": "hexagonal", "neighbours_ang": "3 Ga at 1.946, 1 Ga at 1.953", "bader_charge_e": -1.67}, "neighbours_ang": "3 Ga at 2.369, 1 Ga at 2.381", "move_off_the_site_ang": 0.06, "bader_charge_e": -0.71, "gap_on_a_mesh_that_misses_the_band_edges_eV": 2.31}}, {"height_ang": 11.35, "role": "the reference", "stands_at_eV": 0.0, "r2SCAN": {"without_the_guest": {"stacking": "hexagonal", "neighbours_ang": "3 Ga at 1.946, 1 Ga at 1.953", "bader_charge_e": -1.67}, "neighbours_ang": "3 Ga at 2.369, 1 Ga at 2.381", "move_off_the_site_ang": 0.06, "bader_charge_e": -0.71, "gap_on_a_mesh_that_misses_the_band_edges_eV": 2.32}}], "change_in_the_fault's_energy_for_each_percent_of_those_sites_mJ_per_m2": {"about": "It's an estimate for dilute guests spread at random, with no segregation. One part sums the energies on the 4 atomic planes of N nearest the fault, and is uncertain by about 0.4, from the reference alone. The other is from the fault's own stress, as each per cent changes the lattice by +0.359%, taken as alike along all axes.", "r2SCAN": -1.6, "its_parts": {"from_the_sites": -2.3, "from_the_lattice": 0.7}}, "relaxation_volume_at_the_reference_from_the_cell's_pressure_r2SCAN_ang3": 24.5, "clean_fault_r2SCAN": {"energy_mJ_per_m2": 25.0, "expansion_along_the_normal_ang": 0.005, "volume_for_each_site_ang3": 11.38}, "perfect_crystal_r2SCAN": {"space_group": "P6_3mc (186)", "unstrained_cell_to_which_the_indices_refer": {"a_ang": 3.184, "b_ang": 3.184, "c_ang": 5.184, "alpha": 90.0, "beta": 90.0, "gamma": 120.0}, "bulk_modulus_at_fixed_shape_and_sites_GPa": 197, "unstrained_gap_eV": 2.37}, "structures_r2SCAN": {"about": "The atoms are those nearest the guest, in Å from it, with z along the fault's normal.", "cell_ang": [[9.551, -5.514, 0.0], [0.0, 11.029, 0.0], [-1.592, 0.919, 23.334]], "at_a_height_of_0.98_ang": ["Sb 0.000 0.000 0.000", "Ga 0.000 -2.213 0.846", "Ga 1.916 1.106 0.846", "Ga -1.916 1.106 0.846", "Ga 0.000 0.000 -2.378", "Ga 0.000 0.000 3.259", "N 1.666 -0.962 -2.656", "N -1.666 -0.962 -2.656", "N 0.000 1.924 -2.656", "N 1.659 2.863 0.071", "N 3.309 0.005 0.071", "N 1.649 -2.868 0.071", "N -1.659 2.862 0.071", "N -1.650 -2.868 0.071", "N -3.309 0.005 0.071", "N 1.658 0.957 2.769", "N 0.000 -1.915 2.769", "N -1.659 0.957 2.769"], "at_the_reference": ["Sb 0.000 0.000 0.000", "Ga -1.915 1.106 0.850", "Ga -0.001 -2.211 0.850", "Ga 1.915 1.106 0.850", "Ga -0.001 0.000 -2.381", "Ga 0.000 0.000 3.258", "N -0.001 -1.920 -2.677", "N 1.662 0.960 -2.677", "N -1.663 0.960 -2.677", "N 1.668 2.856 0.060", "N 3.306 0.017 0.060", "N 1.638 -2.872 0.060", "N -1.668 2.855 0.060", "N -1.639 -2.872 0.060", "N -3.307 0.017 0.060", "N -1.658 0.957 2.767", "N 1.657 0.957 2.768", "N 0.000 -1.914 2.768"]}, "run_times": ["r²SCAN relaxation of the perfect crystal, in the DFT code (4 atoms): 12 s on 8 vCPUs (AMD EPYC).", "r²SCAN relaxation of a fault, with single points of it and of the perfect crystal, in the DFT code (18 atoms): 34 s on 16 vCPUs (AMD EPYC).", "a search of a guest's sites and forms on the learned potential PET-MAD (216 atoms): 226 s on 16 vCPUs (AMD EPYC).", "r²SCAN runs of the wide cell without a guest, in the DFT code, 2 runs (216 atoms): 72 to 105 s each on 16 vCPUs (AMD EPYC, Intel Xeon).", "r²SCAN relaxation and single point of a guest at one site, in the DFT code, 6 runs (216 atoms): 499 to 1,360 s each on 16 vCPUs (Intel Xeon).", "HSE06 single points on r²SCAN's structures, in the DFT code (216 atoms): 2,664 s on 32 vCPUs (Intel Xeon).", "PBEsol search for the perfect crystal's volume, in the DFT code (4 atoms): 4 s on 8 vCPUs (AMD EPYC).", "PBEsol single points on r²SCAN's structures, in the DFT code, 3 runs (216 atoms): 196 to 328 s each on 16 vCPUs (AMD EPYC 9755, Intel Xeon 6975P-C)."]}